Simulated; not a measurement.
{"film": "amorphous In–W oxide (In:W = 14:1)", "defect": "an oxygen vacancy", "series": "Oxygen vacancies in amorphous In–W oxide (In:W = 14:1), from site to site", "method": "Plane-wave PAW DFT in our DFT code, at the one k-point (¼, ¼, ¼) and at the film's own fixed lattice. r²SCAN found the structures, with the middle of a smooth cutoff at 330 eV in the searches and then at 540 eV. HSE06, DD-PBE0 and HISS are single points at those structures, at 510 eV. DD-PBE0 has 1/ε∞ = 0.24 of exact exchange, by the film's calculated ε∞, and HISS is a double range-separated hybrid. An even number of electrons was relaxed without spin, and then tested for a lower magnetic state in r²SCAN, but in the hybrids' single points only at saddles with a narrow gap, and where W has about a fifth or more of r²SCAN's highest filled level. \"HSE06, relaxed\" is no single point, but has each structure converged again in HSE06. At each charge DFT relaxed starting structures about the site, and for a full shell that stayed there a learned potential proposed more. The lowest form at the site was taken, which needn't be the lowest in the cell. Where hops were searched, it then settled, step by step, into any lower minimum that it reaches with its electrons kept, either over less than 0.2 eV or, if that minimum is no hop away, by a way no higher than its lowest hop. Values are for the settled form unless they say otherwise. No search was made for single electrons on one or two W ions, which r²SCAN may not hold. A vacancy lies at that O site of the perfect film which is left over when all O are matched to those by the least movement, so it can move while trapped electrons stay on some of the same metals. An ionised one often settles at another site, and its main level then includes that move. Annealing, which wasn't done, would let an ionised one find lower sites and the glass close up further about it, and so raise its levels. Where no other start held two electrons, some moved metals or an O by 1 to 3 Å to make room for them, and how fast such a form arises is unknown. A hop moves an O or H by over 1.5 Å to another site, or changes what an H is bonded to. It keeps any trapped electrons at every minimum and saddle on its way, and in r²SCAN has a barrier back of at least 0.15 eV. Its barrier is r²SCAN's highest saddle over the start, with no zero-point energy or correction for images. Where it has several, those within 0.1 eV of that one were tested too, and some lower ones, as where its prefactor is large. Its rate adds the waiting time over any of them that lengthens the wait by a quarter or more in some method. An untested one may still be the slowest. A rate is along that one way, and counts no time in any minimum but the start. A hop's end may fall further. A single hop may be undone, so these aren't the activation energies of diffusion. Climbing-image nudged elastic bands (NEBs) ran towards the likeliest neighbouring minima. A saddle was sought at each hump, and any that converged was relaxed down both sides, until saddles, or NEBs with no hump, joined the two ends, or a few rounds had run. The lowest hops found are given, with each sort of end in turn. Rates are from harmonic transition-state theory with quantum modes and no thermal expansion, times Skodje and Truhlar's tunnelling factor for a parabolic barrier. A prefactor is one saddle's rate divided by exp(−barrier/kT), so it includes the zero-point energy, which the barrier leaves out. Every method's rate has r²SCAN's prefactor, in which any other mode within 15 cm⁻¹ of zero counts as 15. The modes are the whole cell's, at the lower cutoff. Structures and charges are r²SCAN's. A metal counts as bonded to O and to H within 2.65 and 2.45 Å for In and 2.55 and 2.25 Å for W. A bond to O is broken or made if it passes that by 0.15 Å on both sides. Coordinates are in Å from the O, the vacant site, the H or the middle of two H.", "film's_making": "The film is modelled by 6 cubic and periodic cells of 156 atoms, with no surface and no hydrogen of their own. They're fully oxidised (In at +3, W at +6), so no cation dopes them, and they have no carriers. A learned potential cooled each from a melt, at 30 K/ps from 1,900 to 700 K, at no pressure. Its cations began mixed at random, and cells so small can't show whether they would separate. 1 more of this film's cells was dropped for beginning to crystallise. r²SCAN relaxed the cells to zero pressure, though a cube keeps a shear stress, mostly of 1 to 2 GPa, and aged them: it put a vacancy (neutral, and +2) or a proton at each O, or a hydride beside each metal atom, relaxed, undid that and relaxed again, and kept forms that were over 0.04 eV lower with no O–O or metal–metal bond. A wider search can still find lower ones. A sputtered or ALD film isn't made so, and its structure may differ.", "known_errors": "A random sample of defects was repeated, across some tens of amorphous oxides of In or Sn with various other cations. At the same structures, 55 r²SCAN barriers differed in VASP by 0.04 eV (root mean square; 5% of their mean). Against the RPA at the same structures, 227 barriers differed by 14% of their mean in r²SCAN, 8% in HSE06, 7% in DD-PBE0 and 18% in HISS (root mean squares). On average r²SCAN's were 7% lower, and HISS's 7% higher. The following tests are of the same methods in amorphous In–Ga–Zn oxides, and not in this film. At 34 sites r²SCAN's search was repeated with twice the effort and another seed. Of their 50 lowest barriers, 37 stayed within 0.05 eV. The rest moved by a median of 24%, and three several-fold, mostly as the defect began in another form. At the full cutoff and with opposite finite differences, 12 hops' r²SCAN prefactors moved by 0.08 of a decade (root mean square; 20%), but the harmonic approximation itself wasn't tested. Converged again in cells eight times as large, in r²SCAN at the lower cutoff, 61 barriers moved by 0.10 eV (root mean square; 12% of their mean), and most where the defect rearranges the film widely. Nine more had saddles whose filled level lay over r²SCAN's conduction edge or within 0.3 eV of it, and at least four of those ionised. Even with their electrons kept at the defect, the nine fell by 25% on average (17% in HSE06 at those structures), and two by over 75%. ", "lab_check": "Nothing that this method gives for defects in this film has been checked against measurements. Against six measured amorphous oxides with Sn or Mg, HSE06's gaps were on average 31% too narrow, and HISS's and DD-PBE0's 12 and 15% off (root mean squares). What follows is of the same method in oxides of In, Ga and Zn alone. We found no measured barrier or rate that is known to be this defect's, so these values are unchecked. Models of films' anneals and transistors' drift that were built on like calculations have missed their tests against measurements.", "cell": {"atoms": "In56 W4 O96", "side_Å": 12.72, "film's_density_g/cm³": 7.04}, "site": "cell 1, site 68 (In4), an O that was chosen at random, apart from its cell's others", "charges": [{"charge": "+2", "start": {"vacant_O_site_in_the_perfect_film,_which_isn't_the_chosen_one": {"its_metals_(and_how_many_O_each_has)": "In at 2.13 Å (6 O), In at 2.16 Å (5 O), In at 2.20 Å (6 O), In at 2.31 Å (6 O)", "Bader_charge_e": -1.29, "electron's_potential_energy_over_the_mean_at_O_eV": 0.52}}, "search": "18 relaxations at neighbouring places, 41 NEBs and 47 saddles", "hops": [{"hop": "the vacancy moves", "saddles_on_the_way": 2, "film's_change": {"furthest_move": "O by 1.71 Å", "move_over_0.5_Å": "4 O and 1 In", "bonds_broken": "2 In–O", "bonds_made": "4 In–O"}, "saddle": {"its_unstable_mode_moves_most": "O", "moving_O's_metals": "In at 1.96 Å (4 O), In at 2.04 Å (6 O)", "atoms_within_3.5_Å_of_the_moving_O_xyz": "O 0.00 0.00 0.00; In 0.63 1.44 1.17; In 0.72 -1.83 -0.54; O -1.57 -2.36 -0.08; O -2.76 0.70 0.10; O -0.06 -1.85 -2.45; In -2.55 -1.10 1.32; O 1.62 -2.45 1.29; O 2.96 -1.24 -0.80; O 2.40 0.78 2.14; O 1.39 3.03 -0.08; O 0.06 -0.46 3.34; In 0.92 2.59 -2.16", "imaginary_wavenumber_cm⁻¹": 109}, "end": {"metals_about_the_emptied_site": "In3"}, "end_over_the_start_eV": {"r²SCAN": 0.1, "HSE06": -0.05, "DD-PBE0": -0.04, "HISS": -0.23, "HSE06, relaxed": -0.02}, "barrier_eV": {"r²SCAN": 0.33, "HSE06": 0.19, "DD-PBE0": 0.2, "HISS": 0.04, "HSE06, relaxed": 0.22}, "barrier's_range_across_methods": {"eV": 0.28, "percent_of_their_mean": 144}, "zero-point_change_eV": 0.03, "rates": {"100 °C": {"prefactor_THz": 2.1, "log10_of_the_rate_per_second": {"r²SCAN": 7.9, "HSE06": 9.8, "DD-PBE0": 9.6, "HSE06, relaxed": 9.4}, "range_in_decades": 1.8}, "250 °C": {"prefactor_THz": 2.5, "log10_of_the_rate_per_second": {"r²SCAN": 9.3, "HSE06": 10.6, "DD-PBE0": 10.5, "HSE06, relaxed": 10.3}, "range_in_decades": 1.3}, "400 °C": {"prefactor_THz": 2.7, "log10_of_the_rate_per_second": {"r²SCAN": 10.0, "HSE06": 11.0, "DD-PBE0": 10.9, "HSE06, relaxed": 10.8}, "range_in_decades": 1.0}}, "notes": ["No rate is given where the highest saddle counted, with its zero-point energy, is under 2kT, or where it would pass kT/h, as the theory then fails."]}, {"hop": "the vacancy moves", "saddles_on_the_way": 2, "at_the_highest": "a rearrangement on the way", "film's_change": {"furthest_move": "O by 1.56 Å", "move_over_0.5_Å": "6 O and 6 In", "bonds_broken": "10 In–O", "bonds_made": "8 In–O"}, "saddle": {"its_unstable_mode_moves_most": "O", "moving_O's_metals": "In at 2.01 Å (5 O), In at 2.03 Å (5 O)", "atoms_within_3.5_Å_of_the_moving_O_xyz": "O 0.00 0.00 0.00; In -0.01 1.32 1.52; In -1.07 -0.27 -1.70; O 0.17 -1.90 -2.09; O 2.05 1.75 0.98; In -1.06 -1.84 1.95; In 1.72 2.08 -1.03; O -1.99 1.97 1.29; O -2.25 -2.22 0.06; O 0.48 -0.07 3.14; O 0.33 -3.20 0.82; O 3.08 -1.23 -0.29; O -3.00 0.38 -1.40; O -0.02 3.21 -1.04; O 2.27 0.78 -2.52; O -2.76 -0.51 2.09", "imaginary_wavenumber_cm⁻¹": 165}, "end": {"metals_about_the_emptied_site": "In3"}, "end_over_the_start_eV": {"r²SCAN": 0.66, "HSE06": 0.73, "DD-PBE0": 0.73, "HISS": 0.8, "HSE06, relaxed": 0.75}, "barrier_eV": {"r²SCAN": 1.36, "HSE06": 1.54, "DD-PBE0": 1.52, "HISS": 1.77, "HSE06, relaxed": 1.53}, "barrier's_range_across_methods": {"eV": 0.41, "percent_of_their_mean": 26}, "zero-point_change_eV": -0.09, "rates": {"100 °C": {"prefactor_THz": 7500.0, "log10_of_the_rate_per_second": {"r²SCAN": -2.5, "HSE06": -4.9, "DD-PBE0": -4.7, "HISS": -8.0, "HSE06, relaxed": -4.8}, "range_in_decades": 5.5}, "250 °C": {"prefactor_THz": 5600.0, "log10_of_the_rate_per_second": {"r²SCAN": 2.6, "HSE06": 0.9, "DD-PBE0": 1.1, "HISS": -1.3, "HSE06, relaxed": 1.0}, "range_in_decades": 3.9}, "400 °C": {"prefactor_THz": 4900.0, "log10_of_the_rate_per_second": {"r²SCAN": 5.5, "HSE06": 4.2, "DD-PBE0": 4.3, "HISS": 2.5, "HSE06, relaxed": 4.2}, "range_in_decades": 3.0}}, "notes": ["Its prefactor is unusually large, as the modes are much softer at the saddle. The harmonic rate may be too high, or another of its saddles may limit it."]}, {"hop": "the vacancy moves", "saddles_on_the_way": 3, "film's_change": {"furthest_move": "O by 1.89 Å", "move_over_0.5_Å": "9 O and 4 In", "bonds_broken": "8 In–O and 1 W–O", "bonds_made": "8 In–O"}, "saddle": {"its_unstable_mode_moves_most": "O", "moving_O's_metals": "In at 2.08 Å (6 O), In at 2.14 Å (6 O)", "atoms_within_3.5_Å_of_the_moving_O_xyz": "O 0.00 0.00 0.00; In -1.00 -1.52 1.00; In 1.89 0.72 0.69; W -2.17 1.42 -0.74; O -2.89 -0.10 -0.17; O -1.88 1.96 1.10; O -0.07 -2.99 -0.45; O 2.88 -0.71 -0.64; O -1.73 0.98 -2.41; O -1.55 -0.35 2.74; O 1.15 2.39 1.78; In 1.94 -2.58 -0.63; O 1.70 -0.86 2.78; O -0.98 3.21 -0.59", "imaginary_wavenumber_cm⁻¹": 64}, "end": {"metals_about_the_emptied_site": "InW"}, "end_over_the_start_eV": {"r²SCAN": 1.09, "HSE06": 0.87, "DD-PBE0": 0.89, "HISS": 0.74, "HSE06, relaxed": 0.84}, "barrier_eV": {"r²SCAN": 1.58, "HSE06": 1.5, "DD-PBE0": 1.51, "HISS": 1.52}, "barrier's_range_across_methods": {"eV": 0.08, "percent_of_their_mean": 5}, "zero-point_change_eV": 0.01, "rates": {"100 °C": {"prefactor_THz": 7.4, "log10_of_the_rate_per_second": {"r²SCAN": -8.4, "HSE06": -7.4, "DD-PBE0": -7.5, "HISS": -7.6}, "range_in_decades": 1.1}, "250 °C": {"prefactor_THz": 8.4, "log10_of_the_rate_per_second": {"r²SCAN": -2.3, "HSE06": -1.5, "DD-PBE0": -1.6, "HISS": -1.7}, "range_in_decades": 0.8}, "400 °C": {"prefactor_THz": 8.8, "log10_of_the_rate_per_second": {"r²SCAN": 1.1, "HSE06": 1.7, "DD-PBE0": 1.7, "HISS": 1.6}, "range_in_decades": 0.6}}, "notes": ["At the saddle, a run in relaxed HSE06 failed."]}]}, {"charge": "0", "start": {"vacant_O_site_in_the_perfect_film": {"its_metals_(and_how_many_O_each_has)": "In at 2.11 Å (5 O), In at 2.17 Å (5 O), In at 2.20 Å (6 O), In at 2.33 Å (6 O)", "Bader_charge_e": -1.3, "electron's_potential_energy_over_the_mean_at_O_eV": 0.06}, "trapped_electrons": {"of_the_highest_filled_level": "In with 3 O has 24% (and gains 0.80 e), In with 5 O has 6% (and gains 0.21 e)", "closest_of_those_metals": "In–In at 2.80 Å, against 3.27 in the perfect film"}}, "search": "13 relaxations at neighbouring places, 13 NEBs and 15 saddles", "ionising": "It can give electrons to the conduction band. In r²SCAN the lowest such way found has its top 0.41 eV over the start. That is only an upper bound, and has no rate, since the band lies well over its true edge at this k-point. That way is lower than any hop that was found at this charge, so in r²SCAN it would probably ionise first.", "hops": [{"hop": "the vacancy moves", "saddles_on_the_way": 2, "film's_change": {"furthest_move": "O by 3.23 Å", "move_over_0.5_Å": "3 O and 2 In", "bonds_broken": "4 In–O", "bonds_made": "5 In–O"}, "saddle": {"its_unstable_mode_moves_most": "O", "moving_O's_metals": "In at 2.01 Å (6 O), In at 2.02 Å (5 O), In at 2.37 Å (5 O)", "atoms_within_3.5_Å_of_the_moving_O_xyz": "O 0.00 0.00 0.00; In -1.44 -0.26 1.37; In 1.48 0.95 -1.00; In 0.75 -2.25 0.03; O -1.33 -2.32 0.28; O 1.22 -1.50 -1.88; O 1.55 2.39 0.51; O -0.22 -0.47 3.14; O -1.84 1.90 1.91; O -3.31 -0.22 0.25; In -0.17 3.09 1.26", "imaginary_wavenumber_cm⁻¹": 95}, "end": {"trapped_electrons": {"of_the_highest_filled_level": "In with 5 O has 18% (and gains 0.55 e), In with 5 O has 12% (and gains 0.36 e)", "closest_of_those_metals": "In–In at 3.30 Å, against 3.57 in the perfect film"}, "metals_about_the_emptied_site": "In3"}, "end_over_the_start_eV": {"r²SCAN": -0.08, "HSE06": -0.06, "DD-PBE0": -0.04, "HISS": 0.0, "HSE06, relaxed": -0.05}, "barrier_eV": {"r²SCAN": 1.0, "HSE06": 1.0, "DD-PBE0": 1.02, "HISS": 1.1, "HSE06, relaxed": 1.01}, "barrier's_range_across_methods": {"eV": 0.1, "percent_of_their_mean": 10}, "zero-point_change_eV": 0.0, "rates": {"100 °C": {"prefactor_THz": 2.9, "log10_of_the_rate_per_second": {"HSE06": -1.0, "DD-PBE0": -1.3, "HISS": -2.3, "HSE06, relaxed": -1.2}, "range_in_decades": 1.3}, "250 °C": {"prefactor_THz": 3.0, "log10_of_the_rate_per_second": {"HSE06": 2.8, "DD-PBE0": 2.7, "HISS": 1.9, "HSE06, relaxed": 2.7}, "range_in_decades": 0.9}, "400 °C": {"prefactor_THz": 3.0, "log10_of_the_rate_per_second": {"HSE06": 5.0, "DD-PBE0": 4.9, "HISS": 4.3, "HSE06, relaxed": 4.9}, "range_in_decades": 0.7}}, "notes": ["At the saddle, in r²SCAN, the highest filled level lies over the conduction edge or within 0.3 eV of it, so in a larger cell the band may take its electrons.", "At the end, in r²SCAN, the highest filled level lies over the conduction edge or within 0.3 eV of it, so in a larger cell the band may take its electrons."]}], "notes": ["The search went on past any minimum in which its electrons stayed on the same two metals, or in the same lone pair of a Sn, Sb or Ge, and counted that as its own site."]}], "note_on_the_runs": "A run of rough relaxations has up to four, with the time of all and the steps of the longest.", "run_times": ["rough r²SCAN relaxations of a search, in our DFT code, 10 runs (155 atoms): 117 to 612 s each on 4 vCPUs (AMD EPYC).", "rough r²SCAN bands, with their saddles and descents, in our DFT code, 54 runs (155 atoms): 150 to 4,068 s each on 4 vCPUs (AMD EPYC, Intel Xeon).", "r²SCAN saddle search and single point, in our DFT code, 5 runs (155 atoms): 315 to 736 s each on 8 vCPUs (AMD EPYC, Intel Xeon).", "single points in HSE06, DD-PBE0, HISS, with the search for lower states, in our DFT code, 8 runs (155 atoms): 41 to 111 s each on one H100.", "HSE06 saddle search and single point, in our DFT code, 3 runs (155 atoms): 30 to 40 s each on one H100.", "r²SCAN relaxation and single point, in our DFT code, 4 runs (155 atoms): 332 to 687 s each on 8 vCPUs (AMD EPYC, Intel Xeon).", "HSE06 relaxation and single point, in our DFT code, 4 runs (155 atoms): 24 to 39 s each on one H100.", "the whole cell's rough r²SCAN force constants, by finite differences, in our DFT code, 7 runs (155 atoms): 158 to 264 s each on one H100.", "single points in r²SCAN, HSE06, DD-PBE0, HISS, with the search for lower states, in our DFT code, 2 runs (155 atoms): 47 to 54 s each on one H100."]}